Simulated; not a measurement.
{"material": "amorphous Si₉₄Y₆ oxynitride with 37% N", "family": "silicate, aluminate and oxynitride glasses", "design": {"Al": 0, "Mg": 0, "Sr": 0, "La": 0, "Y": 6, "Sc": 0, "Ta": 0, "Ti": 0, "nitrogen": 37}, "nominal_atomic_percent": {"Si": 35.31, "Y": 2.25, "O": 39.34, "N": 23.1}, "method": "One small cell of this glass, which a learned potential quenched from the melt. r²SCAN in the DFT code relaxed the atoms without spin, in a cell whose volume the potential had set, and HSE06 was run on the result. A gap lies between a cell's highest filled and lowest empty levels at Γ, so tail and defect states count. The formation energy is from the elements' crystals and O₂ and N₂ molecules, with no correction. The quench is many orders of magnitude faster than any real melt's, and the glass has no hydrogen or pores, so a deposited film may be denser or lighter. This composition may crystallise, unmix or lose nitrogen when it is really melted.", "check_against_measurements": "None of these values has been checked against measurements.", "atoms_in_the_cell": {"N": 18, "O": 32, "Si": 28, "Y": 2}, "shows_crystalline_order": false, "formation_energy_ev_per_atom": -2.212, "r2scan_gap_ev": 3.347, "hse06_gap_ev": 4.299, "relaxation": {"converged": true, "steps": 6, "energy_change_ev": -0.103, "largest_force_left_ev_per_angstrom": 0.033}, "structure_from_the_learned_potential": {"cubic_cell_side_angstrom": 10.074, "positions_angstrom": {"N": [[3.458, 9.765, 1.902], [0.828, 6.614, 3.627], [0.183, 6.034, 6.648], [7.357, 5.269, 0.525], [3.399, 3.45, 7.071], [8.301, 7.121, 2.257], [5.142, 3.796, 1.518], [8.523, 9.43, 0.427], [2.189, 7.539, 8.09], [4.412, 5.962, 6.609], [4.978, 4.649, 8.966], [4.6, 9.098, 4.184], [1.802, 2.683, 2.055], [4.508, 8.861, 6.952], [4.841, 1.392, 5.831], [9.968, 2.596, 4.394], [4.598, 3.887, 4.453], [7.402, 5.752, 7.736]], "O": [[1.219, 5.116, 1.222], [3.914, 8.878, 9.614], [0.142, 8.87, 2.563], [8.449, 4.719, 5.346], [8.691, 1.224, 8.648], [9.986, 3.143, 10.033], [1.278, 9.655, 0.347], [6.086, 3.785, 6.579], [6.134, 5.693, 3.013], [2.413, 7.445, 5.517], [2.7, 3.196, 9.843], [9.557, 0.361, 5.901], [7.163, 7.582, 9.758], [8.395, 8.928, 7.595], [6.907, 9.673, 5.61], [8.419, 4.304, 2.858], [9.058, 3.676, 7.716], [5.492, 1.142, 2.546], [1.392, 0.742, 4.006], [9.732, 1.173, 1.97], [1.909, 5.065, 8.649], [7.159, 2.571, 4.554], [3.394, 5.591, 2.8], [1.914, 1.368, 6.403], [9.63, 6.393, 9.134], [6.129, 8.734, 1.853], [2.305, 7.496, 1.462], [2.195, 4.908, 5.173], [7.155, 2.985, 9.6], [8.962, 8.152, 4.857], [3.864, 1.051, 8.311], [6.274, 10.003, 8.837]], "Si": [[7.977, 6.247, 9.298], [1.306, 3.561, 0.701], [2.732, 8.894, 0.655], [9.965, 9.827, 1.221], [0.629, 1.347, 5.388], [6.104, 4.132, 0.161], [1.256, 6.209, 5.298], [8.488, 3.498, 4.286], [0.993, 6.381, 8.198], [7.483, 8.252, 1.15], [0.683, 1.928, 2.984], [3.29, 4.181, 8.628], [7.556, 5.539, 2.204], [5.042, 9.685, 2.649], [9.479, 7.639, 3.374], [3.664, 4.585, 5.769], [8.702, 2.795, 9.053], [3.414, 7.461, 6.938], [8.425, 9.261, 5.983], [3.471, 1.766, 6.871], [8.794, 5.067, 6.878], [5.252, 9.744, 5.585], [1.941, 6.095, 2.26], [4.708, 9.695, 8.452], [7.929, 9.872, 8.884], [5.717, 2.823, 5.285], [5.762, 5.136, 7.467], [4.815, 4.714, 2.904]], "Y": [[3.852, 1.957, 1.408], [2.408, 8.847, 3.701]]}}, "structure_relaxed_by_dft": {"cubic_cell_side_angstrom": 10.074, "positions_angstrom": {"N": [[3.471, 9.757, 1.907], [0.828, 6.61, 3.629], [0.174, 6.036, 6.654], [7.369, 5.268, 0.534], [3.396, 3.434, 7.069], [8.29, 7.123, 2.263], [5.142, 3.807, 1.522], [8.53, 9.426, 0.412], [2.16, 7.574, 8.091], [4.377, 5.937, 6.642], [4.983, 4.642, 8.964], [4.633, 9.09, 4.181], [1.8, 2.696, 2.05], [4.515, 8.848, 6.949], [4.851, 1.376, 5.841], [9.954, 2.578, 4.379], [4.588, 3.881, 4.454], [7.398, 5.746, 7.746]], "O": [[1.224, 5.121, 1.205], [3.943, 8.857, 9.631], [0.123, 8.876, 2.56], [8.434, 4.706, 5.354], [8.689, 1.227, 8.643], [9.966, 3.153, 10.046], [1.289, 9.646, 0.353], [6.094, 3.778, 6.58], [6.137, 5.693, 3.038], [2.411, 7.442, 5.525], [2.699, 3.221, 9.835], [9.561, 0.362, 5.884], [7.143, 7.585, 9.753], [8.399, 8.93, 7.591], [6.924, 9.675, 5.6], [8.419, 4.307, 2.868], [9.06, 3.673, 7.718], [5.484, 1.166, 2.583], [1.411, 0.751, 3.988], [9.736, 1.173, 1.951], [1.899, 5.08, 8.603], [7.145, 2.577, 4.541], [3.4, 5.614, 2.8], [1.925, 1.348, 6.387], [9.633, 6.417, 9.147], [6.144, 8.771, 1.841], [2.283, 7.503, 1.481], [2.175, 4.9, 5.185], [7.141, 2.986, 9.594], [8.975, 8.15, 4.858], [3.857, 1.027, 8.322], [6.274, 10.014, 8.825]], "Si": [[7.977, 6.254, 9.301], [1.305, 3.561, 0.686], [2.742, 8.889, 0.661], [9.971, 9.825, 1.21], [0.646, 1.337, 5.372], [6.101, 4.141, 0.169], [1.255, 6.216, 5.306], [8.476, 3.493, 4.29], [0.987, 6.407, 8.194], [7.482, 8.254, 1.144], [0.684, 1.92, 2.969], [3.283, 4.207, 8.617], [7.55, 5.543, 2.213], [5.059, 9.705, 2.657], [9.482, 7.64, 3.367], [3.65, 4.576, 5.768], [8.686, 2.799, 9.056], [3.391, 7.459, 6.962], [8.435, 9.263, 5.983], [3.481, 1.754, 6.875], [8.793, 5.063, 6.879], [5.267, 9.721, 5.589], [1.946, 6.09, 2.257], [4.703, 9.672, 8.451], [7.93, 9.87, 8.879], [5.711, 2.819, 5.286], [5.757, 5.121, 7.464], [4.819, 4.712, 2.912]], "Y": [[3.858, 1.954, 1.402], [2.46, 8.827, 3.7]]}}, "run_times": ["a learned potential's quench at 7 K/ps in LAMMPS, 4 melts to a run, 4 runs (402 atoms): 3,526 to 3,896 s each on 4 vCPUs (AMD EPYC).", "a learned potential's quench of 6 small cells in LAMMPS (80 atoms): 209 s on 4 vCPUs (AMD EPYC).", "r²SCAN relaxation, 6 runs (77 to 80 atoms): 15 to 71 s each on 16 vCPUs (AMD EPYC, Intel Xeon).", "r²SCAN single point, 6 runs (77 to 80 atoms): 6 to 12 s each on 16 vCPUs (AMD EPYC, Intel Xeon).", "HSE06 single point, 6 runs (77 to 80 atoms): 12 to 46 s each on 16 vCPUs (AMD EPYC, Intel Xeon)."]}